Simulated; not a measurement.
{"formula": "Ba2MoO5", "space_group": "Pna2_1", "property": "lattice thermal conductivity", "of": {"temperature_K": 300}, "method": {"name": "the phonons' Boltzmann equation with three-phonon, four-phonon and isotope scattering, and wave-like tunnelling between branches, on forces from r²SCAN", "program": "The DFT code, phono3py 4.13 and FourPhonon 1.3, with our own scripts for the force constants", "known_error": "In our test of r²SCAN near 300 K on 44 crystals that are bonded in three dimensions, it lay typically 13% above single crystals' measured values and 50% above polycrystals', and one in ten was off by a factor of 2."}, "notes": ["The crystal is taken as perfectly ordered, and any mixing of its elements on one kind of site, as in a solid solution, would usually lower the conductivity, and greatly if their masses differ widely.", "The conductivity is a mean over directions, for the perfect lattice as it is at 0 K, whether or not that survives to this temperature.", "The force constants were fitted to the forces in 70 randomly displaced supercells, with Born charges found by perturbation theory with r²SCAN.", "The strongest bonds set the cubic forces' share, which says little of a loosely held atom.", "The carriers' medians are weighted by the heat that each mode carries, and that of the free path needn't be the product of the other two. These medians follow whichever modes still carry the heat, so more scattering can raise them.", "Branches are counted from the lowest at each wavevector.", "The phonons' mesh has 147 wavevectors, and a listed mode's share of the heat is that of all its equivalent wavevectors together. The modes nearest Γ also stand for the longer waves that the mesh misses, so their shares, and those of the lowest frequencies, depend on the mesh.", "Tunnelling between branches is in the conductivity, and is left out of the shares of the heat and of the medians.", "The grains' walls are taken to scatter every phonon. The values by axis within one grain have the bulk crystal's tunnelling.", "An element's sites are numbered in the order in which the structure lists them.", "Wavevectors q are in the reciprocal axes of the conventional cell.", "The remaining notes are on the crystal's structure and ground state.", "In a wide-gap oxide of Ti, V, Nb, Ta, Mo or W, the gap in r²SCAN is typically 0 to 15% below the measured edge of absorption, by our tests."], "values": {"conductivity_W_per_m_K": 1.4, "conductivity_by_axis_W_per_m_K": {"a": 1.2, "b": 1.2, "c": 1.8}, "isotopically_pure_conductivity_W_per_m_K": 1.4, "conductivity_in_100_nm_grains_W_per_m_K": 1.2, "conductivity_by_axis_within_one_100_nm_grain_W_per_m_K": {"a": 1.0, "b": 1.0, "c": 1.5}, "frequency_below_which_heat_is_carried_in_100_nm_grains_cm-1": {"50%": 47, "90%": 283}, "percent_of_heat_by_the_lowest_three_branches_in_100_nm_grains": 52, "lattice_thermal_diffusivity_mm2_per_s": 0.63, "isochoric_heat_capacity_MJ_per_m3_K": 2.16, "heat_carriers": {"median_free_path_nm": 14, "median_speed_km_per_s": 2.2, "median_lifetime_ps": 6.6, "percent_of_heat_capacity_that_carries_half_the_heat": 0.68}, "frequency_below_which_heat_is_carried_cm-1": {"50%": 43, "90%": 207}, "percent_of_heat_by_frequency_cm-1": {"0 to 50": 63, "50 to 100": 20, "100 to 150": 4, "150 to 200": 3, "200 to 250": 2, "250 to 300": 1, "300 to 350": 2, "over 350": 5}, "percent_of_heat_by_branch": {"1": 24, "2": 27, "3": 8, "4": 5, "5": 5, "6": 2, "7 to 96": 30}, "modes_that_carry_the_most_heat": [{"branch": 1, "at": "q = (1/7, 0, 0)", "equivalent_wavevectors": 2, "frequency_cm-1": 16, "speed_km_per_s": 2.3, "lifetime_ps": 53, "percent_of_heat": 4.2}, {"branch": 2, "at": "q = (1/7, 0, 1/7)", "equivalent_wavevectors": 4, "frequency_cm-1": 27, "speed_km_per_s": 2.5, "lifetime_ps": 15, "percent_of_heat": 3.2}, {"branch": 3, "at": "q = (0, 0, 1/7)", "equivalent_wavevectors": 2, "frequency_cm-1": 38, "speed_km_per_s": 4.1, "lifetime_ps": 9.0, "percent_of_heat": 3.2}, {"branch": 1, "at": "q = (0, 0, 1/7)", "equivalent_wavevectors": 2, "frequency_cm-1": 19, "speed_km_per_s": 2.3, "lifetime_ps": 30, "percent_of_heat": 3.2}, {"branch": 2, "at": "q = (1/7, 1/3, 0)", "equivalent_wavevectors": 4, "frequency_cm-1": 30, "speed_km_per_s": 2.4, "lifetime_ps": 13, "percent_of_heat": 3.1}, {"branch": 2, "at": "q = (0, 0, 1/7)", "equivalent_wavevectors": 2, "frequency_cm-1": 22, "speed_km_per_s": 2.7, "lifetime_ps": 20, "percent_of_heat": 3.0}, {"branch": 2, "at": "q = (1/7, 0, 0)", "equivalent_wavevectors": 2, "frequency_cm-1": 17, "speed_km_per_s": 2.6, "lifetime_ps": 30, "percent_of_heat": 3.0}, {"branch": 4, "at": "q = (1/7, 0, 1/7)", "equivalent_wavevectors": 4, "frequency_cm-1": 43, "speed_km_per_s": 3.6, "lifetime_ps": 6.7, "percent_of_heat": 3.0}], "heat_capacity_weighted_anharmonic_linewidth_percent_of_frequency": 3.6, "cubic_forces_at_classical_thermal_displacements_percent_of_harmonic": 16, "four_phonon_percent_of_heat_carrying_phonons_scattering": 7, "tunnelling_percent_of_conductivity": 27}, "structure": {"cell": {"a": 7.474, "b": 11.373, "c": 5.825}, "sites": [["Ba", "4a", 0.0228, 0.2123, 0.0045], ["Ba", "4a", 0.1898, 0.4158, 0.5], ["Mo", "4a", 0.1894, 0.0692, 0.5054], ["O", "4a", 0.0138, 0.0029, 0.7158], ["O", "4a", 0.0354, 0.1958, 0.4754], ["O", "4a", 0.1638, 0.6192, 0.2282], ["O", "4a", 0.182, 0.6138, 0.7467], ["O", "4a", 0.2249, 0.4101, 0.9716]], "relaxed_in": "r²SCAN", "starting_structure": "a guess, made by putting other elements into another crystal's structure, and relaxing or resizing it with learned potentials"}, "ground_state": {"method": "r²SCAN", "program": "dft", "energy_above_hull_meV_per_atom": 0, "magnetic_order": "none"}, "notes_on_the_results": {"notes": ["The conductivity would be 6% higher without four-phonon scattering, and unchanged in the relaxation-time approximation.", "Our own correction for the longest sound waves, which phono3py's mesh samples poorly, gives 13% of the conductivity.", "Tunnelling isn't calculated again for the mean values without four-phonon scattering, with one isotope of each element and in grains, but is held at 0.37 W/(m K).", "By the fitted force constants, the lowest optical mode at Γ is 37 cm⁻¹, with 65% of its kinetic energy on Ba (54% on Ba2 and 11% on Ba1), 21% on O and 14% on Mo; and the lowest mode of the waves that double the cell, at q = (0, 1/2, 0), is 36 cm⁻¹, moving the atoms mostly along a, with 69% of its kinetic energy on Ba (44% on Ba2 and 24% on Ba1), 18% on Mo and 13% on O. Under 40 cm⁻¹ the fit can be off by tens of cm⁻¹, and can hide a weak instability.", "A separate calculation of its harmonic spectrum, by frozen waves, found no imaginary mode at its own wavevectors."]}, "run_times": {"this_property": ["Drawing of randomly displaced supercells: 3 s on 4 vCPUs (Intel Xeon).", "r²SCAN single point, 74 runs: from 10 s (96 atoms, 2 k-points) to 80 s (160 atoms, 6 k-points) on 16 vCPUs, summing to 33 min.", "r²SCAN DFPT permittivity and Born charges with their ground state (32 atoms, 16 k-points, further k-points of its own for the field's response): 29 s on 16 vCPUs (AMD EPYC).", "phono3py and FourPhonon, phonon Boltzmann transport with three-phonon scattering and randomly sampled four-phonon processes, after a fit of force constants to given forces (32 atoms, 147 three-phonon q-points): 9.3 min on 16 vCPUs (AMD EPYC).", "Together these used 12 vCPU-hours."]}}